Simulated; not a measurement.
{"series": "Pairs of Ti on a site of Hf with a defect between the sites in monoclinic HfO2, at the charge -2", "what_changes": "the partner", "about": "These values are gathered from the members' own records, and the series may have further members that aren't given here. A pair of members is compared in the methods that have both. The methods disagree on it if two put it in opposite orders, each by more than any stated margin, and it's otherwise too close to tell if one is within that margin. Signs are counted likewise. A percentage is null where the mean size is within the margin. Agreement between methods doesn't show that they're right.", "quantities": [{"quantity": "the relaxation volume with the Fermi level tied to the valence band's edge, in Å³", "methods_and_checks": ["Plane-wave PAW DFT, from supercells' stresses, with each method on its own lattice. Against measurements, and as a share of their mean size, HSE06 missed the volumes of 12 dopants in Si, Ge, GaAs and diamond by 20% on average, the pressure shifts of 16 levels in Si, Ge, GaAs and InP by 19%, and the traceless dipoles of 6 defects in Si and diamond by 26%, with every clear sign right. Most of those levels' shifts are largely the band's own. No other host was checked, and so no oxide or nitride."], "members": [{"member": "an interstitial F", "HSE06": 1.1, "DD-r²SCAN": 3.1, "r²SCAN": 2.8}, {"member": "an interstitial H", "note": "In the search this pair lay above its separated parts at every Fermi level, so it isn't bound, and would last only while they can't move.", "HSE06": 1.9, "DD-r²SCAN": 4.2, "r²SCAN": 3.7}, {"member": "an interstitial O", "HSE06": -4.0, "DD-r²SCAN": -2.7, "r²SCAN": -2.3}], "agreement": {"margin": 0.7, "all methods": {"on_each_member's_sign": {"agree": 3, "disagree": 0}, "on_each_pair's_order": {"agree": 3, "disagree": 0}}, "DD-r²SCAN against HSE06": {"on_each_member's_sign": {"agree": 3, "disagree": 0}, "on_each_pair's_order": {"agree": 3, "disagree": 0}, "mean_difference": 1.87, "mean_absolute_difference_as_percent_of_the_mean_size": 80.0, "mean_absolute_difference_in_changes_between_members_as_percent_of_their_mean_size": 16.9}, "r²SCAN against HSE06": {"on_each_member's_sign": {"agree": 3, "disagree": 0}, "on_each_pair's_order": {"agree": 3, "disagree": 0}, "mean_difference": 1.73, "mean_absolute_difference_as_percent_of_the_mean_size": 74.3, "mean_absolute_difference_in_changes_between_members_as_percent_of_their_mean_size": 1.7}}}]}